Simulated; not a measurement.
{"material": "Cmcm TiSi₂(010) on P4₁2₁2 TeO₂(100)", "family": "metals on semiconductors and insulators", "design": {"substrate": "TeO2", "film": "TiSi2 Cmcm", "fit": 1}, "method": "One abrupt interface between two stoichiometric slabs in vacuum, at 0 K, with the film strained to the substrate. Indices are on the axes of each space group's standard setting. Each crystal was relaxed beforehand in r²SCAN+rVV10 in VASP. The learned potential PET-MAD ranked its faces and endings, and with D3 chose the arrangement, and but for magnetic metals and some other magnets set the film's thinning and inner displacements and each slab's far face, which DFT holds as they are. r²SCAN+rVV10 in our DFT code (PAW, 480 eV, dipole correction) relaxed up to 6 Å on each side of the interface, and the same atoms of each slab alone, for up to three pairs of endings. The values are those of the pair with the highest work of separation less the cost of its two cuts, which is the potential's less what the bare slabs gain in DFT. Band edges are those of the unstrained bulk crystals in HSE06, plus any spin–orbit shift from r²SCAN in VASP, lined up by the atoms' potentials in each slab's middle, and followed to the interface along any field there.", "check_against_measurements": {"summary": "The barriers were compared with published measurements on 249 pairs, whatever face was measured and with a pair's two barriers related by its measured gap, and were 0.45 eV off for electrons and 0.53 for holes (root mean square), with the largest misses on wide gaps. Their differences between two substrates under one metal beat predicting none, though for electrons only narrowly without the gaps of over 5 eV, but those between two metals on one substrate didn't: they were 0.44 eV off against 0.38, though 70% of those measured at 0.2 eV or more had the right sign. The works were compared with those of 62 pairs, mostly from liquid drops on ceramics or glass and then raised by 28% (the median by which the solid metals' calculated surface energies exceed their liquids' measured surface tensions), and were 0.76 J/m² too high on average, most of all on nitrides, SiC and diamond, and their differences were worse than predicting none (1.04 against 0.54 J/m²). The dipole is unchecked. Where two metals' barriers were calculated to differ by 0.65 eV or more, the measured difference was typically a third of that, so a ranking of metals is the calculation's, and may not hold in real contacts. The 25 electron barriers that were calculated at 0.6 eV or less, with 1.5 eV or more for holes, were 0.5 eV too low on average. About a fifth of the library was added after this comparison: most of its magnets, ordered alloys and semimetals, every crystal of over 24 atoms, and those with Pr, Nd or a noble gas. Eleven electron barriers with those metals, seven of them Cr's, were then 0.77 eV off, or 0.43 without Cr on BN, which was 2.2 eV too low. Three more were stopped unfinished.", "properties": {"electron barrier": {"bar": "missed, with an error in a change of substrate of 0.63 eV, against a bar of 0.40 and 1.31 for predicting no change", "least_change_taken_as_resolved": "0.65 eV"}, "hole barrier": {"bar": "missed, with an error in a change of substrate of 0.80 eV, against a bar of 0.40 and 1.71 for predicting no change", "least_change_taken_as_resolved": "0.8 eV"}}, "failed": {"a barrier's change between two metals on one substrate": "an error of 0.44 eV, against a bar of 0.40 and 0.38 for predicting no change", "work of separation": "an error in a change of 1.04 J/m², against a bar of 0.45 and 0.54 for predicting no change"}}, "known_limit": "Against measurements of liquid metals on crystals with a gap, this method's works of separation did worse than predicting no change. They are those of ideal, clean faces, and can be many times the measured ones, above all on diamond, SiC and nitrides.", "warnings": ["Nothing tests how far the two crystals would react in time, or whether this interface could be grown. Other faces, endings or oxygen contents can give very different values."], "caution": "Some of these results are doubtful; see the notes after them.", "substrate": {"formula": "TeO2", "space_group": "P4_12_12", "lattice_lengths_A": [4.776, 4.776, 7.6], "face": "(100)", "cells_in_the_ending": 1, "outer_planes_before_relaxing": "Te, O at 0.5 Å, O₂ at 1.1 Å, O at 1.6 Å (the cut goes through a plane of Te₂, and leaves it partly filled, with Te)", "on_the_relaxed_bare_face": "each element's outermost atom lies at a depth of 0.0 Å for Te and 0.2 Å for O", "hse06_gap_eV": 4.13, "r2scan_rvv10_gap_without_spin_orbit_coupling_eV": 3.46, "spin_orbit_coupling_included": true, "bare_ionisation_energy_eV": 6.53, "bare_electron_affinity_eV": 2.4}, "film": {"formula": "TiSi2", "space_group": "Cmcm", "lattice_lengths_A": [3.522, 13.501, 3.563], "face": "(010)", "cells_in_the_ending": 1, "outer_planes_before_relaxing": "Ti, Si at 0.6 Å, Si at 2.2 Å, Ti at 2.8 Å", "on_the_relaxed_bare_face": "each element's outermost atom lies at a depth of 0.0 Å for Si and 0.5 Å for Ti", "note": "The lattice lengths are the unstrained crystal's, and the bare levels the strained film's.", "bare_work_function_eV": 4.34}, "fit": "6 cells of TiSi₂(010) on 2 of TeO₂(100), with [10-1] along [010], in 72.6 Å² and 168 atoms; the film is strained by +1.2% and −4.7% in the plane and +1.1% along its normal", "values": {"electron_barrier_eV": 1.46, "hole_barrier_eV": 2.67, "work_of_separation_J_per_m2": 2.5, "shortest_distance_across_A": 1.79, "interface_dipole_eV": 0.48}, "standard_errors": {}, "definitions": {"electron_barrier_eV": "The substrate's conduction edge less the Fermi level.", "hole_barrier_eV": "The Fermi level less the substrate's valence edge.", "work_of_separation_J_per_m2": "The energy to part the interface into two relaxed slabs, with the film still strained.", "shortest_distance_across_A": "The shortest distance between an atom of the substrate and one of the film.", "interface_dipole_eV": "How far joining raises the film's levels against the substrate's, from where a common vacuum level puts them."}, "search": ["the learned potential PET-MAD, with D3's dispersion, relaxed 40 placings of 3 pairs of endings, and has a work of separation of 2.83 J/m² for this one", "TeO₂ ends, before relaxing and in one cell of its face, in Te, O at 0.5 Å, O₂ at 1.1 Å, O at 1.6 Å (the cut goes through a plane of Te₂, and leaves it partly filled, with Te)", "TiSi₂ ends, before relaxing and in one cell of its face, in Ti, Si at 0.6 Å, Si at 2.2 Å, Ti at 2.8 Å"], "other_endings": ["in the same DFT with TiSi₂ ending in Si, Ti at 0.6 Å, Si₂ at 2.6 Å, which ranks 1.08 J/m² behind: electron barrier 1.61 eV, hole barrier 2.51 eV, dipole +0.23 eV and work of separation 1.36 J/m², with a bare work function of 4.25 eV for TiSi₂ and Si–O nearest across (its joined cell's furthest atom, of O, moved 2.22 Å; less sure, for a rearranged joined cell and the start of a reaction or of mixing)"], "bonding": "shortest distance across 1.79 Å (Ti–O, the film's atom first); contacts within 1.17 times their covalent radii and 0.7 Å of both atoms' shortest: Ti–O 11.0 per nm² at 1.79–2.01 Å", "structure": {"cell_A": [[4.776, 0.0, 0.0], [0.0, 15.2, 0.0], [0.0, 0.0, 46.08]], "symbols": "Te O O O O Te Te O O O O Te Te O O O O Te Te O O O O Te Te O O O O Te Te O O O O Te Te O O O O Te Te O O O O Te Te O O O O Te Te O O O O Te Te O O O O Te Te O O O O Te Te O O O O Te Te O O O O Te Te O O O O Te Te O O O O Te Si Si Ti Si Si Ti Si Si Ti Si Si Ti Si Si Ti Si Si Ti Si Si Ti Si Si Ti Si Si Ti Si Si Ti Si Si Ti Si Si Ti Si Si Ti Si Si Ti Si Si Ti Si Si Ti Si Si Ti Si Si Ti Si Si Ti Si Si Ti Si Si Ti Si Si Ti Si Si Ti Si Si Ti", "substrate_atoms": 96, "positions_from_the_learned_potential_A": [[4.68, 15.11, 6.99], [3.18, 6.4, 7.16], [1.65, 4.14, 7.96], [4.06, 1.51, 7.73], [0.88, 6.99, 8.55], [2.24, 5.55, 8.95], [2.48, 2.03, 9.2], [3.62, 3.41, 9.78], [0.72, 5.25, 10.38], [3.12, 0.58, 10.29], [1.24, 2.41, 10.84], [0.12, 3.82, 11.45], [4.64, 0.01, 11.61], [3.52, 6.19, 12.16], [1.73, 4.29, 12.71], [4.12, 1.41, 12.79], [1.16, 7.11, 13.28], [2.28, 5.7, 13.83], [2.5, 1.9, 14.05], [3.62, 3.31, 14.6], [0.66, 5.21, 15.1], [3.04, 0.49, 15.17], [1.23, 2.39, 15.67], [0.11, 3.8, 16.22], [4.67, 0.0, 16.44], [3.54, 6.19, 16.99], [1.73, 4.29, 17.48], [4.12, 1.41, 17.56], [1.16, 7.11, 18.06], [2.28, 5.7, 18.61], [2.5, 1.9, 18.83], [3.62, 3.31, 19.37], [0.66, 5.21, 19.87], [3.04, 0.49, 19.95], [1.22, 2.34, 20.53], [0.14, 3.79, 21.06], [4.6, 15.18, 21.27], [3.35, 6.26, 21.68], [1.63, 4.33, 22.34], [3.94, 1.31, 22.47], [0.89, 7.0, 22.85], [2.34, 5.86, 23.36], [2.56, 1.66, 23.95], [3.6, 3.22, 24.26], [2.05, 6.31, 26.26], [3.45, 0.31, 25.03], [1.67, 1.68, 25.98], [0.0, 4.37, 25.57], [4.68, 7.51, 6.99], [3.18, 14.0, 7.16], [1.65, 11.74, 7.96], [4.06, 9.11, 7.73], [0.88, 14.59, 8.55], [2.24, 13.15, 8.95], [2.48, 9.63, 9.2], [3.62, 11.01, 9.78], [0.72, 12.85, 10.38], [3.12, 8.18, 10.29], [1.24, 10.01, 10.84], [0.12, 11.42, 11.45], [4.64, 7.61, 11.61], [3.52, 13.79, 12.16], [1.73, 11.89, 12.71], [4.12, 9.01, 12.79], [1.16, 14.71, 13.28], [2.28, 13.3, 13.83], [2.5, 9.5, 14.05], [3.62, 10.91, 14.6], [0.66, 12.81, 15.1], [3.04, 8.09, 15.17], [1.23, 9.99, 15.67], [0.11, 11.4, 16.22], [4.67, 7.6, 16.44], [3.54, 13.79, 16.99], [1.73, 11.89, 17.48], [4.12, 9.01, 17.56], [1.16, 14.71, 18.06], [2.28, 13.3, 18.61], [2.5, 9.5, 18.83], [3.62, 10.91, 19.37], [0.66, 12.81, 19.87], [3.04, 8.09, 19.95], [1.3, 10.04, 20.53], [0.06, 11.43, 21.02], [4.66, 7.56, 21.12], [3.56, 13.71, 21.77], [1.4, 11.97, 22.6], [4.12, 9.11, 22.15], [1.28, 14.79, 23.0], [2.31, 13.32, 23.58], [2.46, 9.29, 23.28], [3.38, 10.74, 24.12], [1.2, 13.31, 25.31], [3.07, 7.74, 24.13], [2.16, 9.16, 26.25], [0.23, 10.28, 25.4], [2.06, 11.49, 39.09], [4.44, 11.49, 39.08], [3.25, 12.76, 37.05], [3.25, 10.22, 36.52], [4.44, 14.02, 34.89], [4.44, 11.49, 34.26], [3.24, 12.77, 32.28], [3.26, 10.24, 32.28], [2.06, 11.55, 30.3], [4.42, 11.56, 29.67], [3.33, 12.8, 27.84], [0.95, 12.69, 26.98], [2.06, 1.35, 39.09], [4.44, 1.36, 39.08], [3.25, 2.62, 37.05], [3.25, 0.09, 36.52], [4.44, 3.89, 34.89], [4.44, 1.36, 34.26], [3.23, 2.61, 32.29], [3.23, 0.09, 32.26], [2.01, 1.33, 30.26], [4.4, 1.32, 29.72], [3.26, 2.65, 28.12], [0.89, 2.59, 27.45], [4.44, 14.02, 39.09], [2.05, 14.02, 39.08], [0.86, 0.09, 37.05], [0.86, 12.76, 36.52], [2.05, 1.36, 34.89], [2.05, 14.02, 34.26], [0.85, 0.08, 32.28], [0.85, 12.77, 32.27], [4.42, 14.02, 30.27], [2.03, 14.03, 29.43], [0.56, 15.2, 27.98], [2.89, 0.36, 26.88], [2.06, 6.42, 39.09], [4.44, 6.42, 39.08], [3.25, 7.69, 37.05], [3.25, 5.16, 36.52], [4.44, 8.96, 34.89], [4.44, 6.42, 34.26], [3.26, 7.71, 32.32], [3.25, 5.15, 32.3], [2.07, 6.43, 30.32], [4.46, 6.41, 30.15], [3.69, 7.64, 28.27], [1.43, 7.76, 27.21], [4.44, 3.89, 39.09], [2.05, 3.89, 39.08], [0.86, 5.16, 37.05], [0.86, 2.62, 36.52], [2.05, 6.42, 34.89], [2.05, 3.89, 34.26], [0.87, 5.14, 32.32], [0.85, 2.61, 32.27], [4.4, 3.85, 30.32], [2.01, 3.87, 29.7], [0.68, 5.23, 28.32], [3.06, 5.26, 27.49], [4.44, 8.95, 39.09], [2.05, 8.96, 39.08], [0.86, 10.22, 37.05], [0.86, 7.69, 36.52], [2.05, 11.49, 34.89], [2.05, 8.96, 34.26], [0.88, 10.24, 32.3], [0.88, 7.7, 32.31], [4.51, 8.97, 30.34], [2.15, 8.94, 29.65], [0.93, 10.31, 28.26], [3.31, 10.12, 27.54]], "relaxed_positions_A": [[4.68, 15.11, 6.99], [3.18, 6.4, 7.16], [1.65, 4.14, 7.96], [4.06, 1.51, 7.73], [0.88, 6.99, 8.55], [2.24, 5.55, 8.95], [2.48, 2.03, 9.2], [3.62, 3.41, 9.78], [0.72, 5.25, 10.38], [3.12, 0.58, 10.29], [1.24, 2.41, 10.84], [0.12, 3.82, 11.45], [4.64, 0.01, 11.61], [3.52, 6.19, 12.16], [1.73, 4.29, 12.71], [4.12, 1.41, 12.79], [1.16, 7.11, 13.28], [2.28, 5.7, 13.83], [2.5, 1.9, 14.05], [3.62, 3.31, 14.6], [0.66, 5.21, 15.1], [3.04, 0.49, 15.17], [1.23, 2.39, 15.67], [0.11, 3.8, 16.22], [4.67, 0.0, 16.44], [3.54, 6.19, 16.99], [1.73, 4.29, 17.48], [4.12, 1.41, 17.56], [1.16, 7.11, 18.06], [2.28, 5.7, 18.61], [2.5, 1.9, 18.83], [3.62, 3.31, 19.37], [0.66, 5.21, 19.87], [3.04, 0.49, 19.95], [1.2, 2.32, 20.48], [0.17, 3.78, 21.06], [4.59, 15.14, 21.31], [3.27, 6.25, 21.63], [1.67, 4.26, 22.29], [3.94, 1.25, 22.5], [0.77, 6.82, 22.84], [2.3, 5.82, 23.32], [2.62, 1.65, 24.02], [3.7, 3.19, 24.2], [2.0, 6.42, 26.29], [3.49, 0.3, 25.08], [1.94, 1.88, 26.03], [-0.02, 4.37, 25.56], [4.68, 7.51, 6.99], [3.18, 14.0, 7.16], [1.65, 11.74, 7.96], [4.06, 9.11, 7.73], [0.88, 14.59, 8.55], [2.24, 13.15, 8.95], [2.48, 9.63, 9.2], [3.62, 11.01, 9.78], [0.72, 12.85, 10.38], [3.12, 8.18, 10.29], [1.24, 10.01, 10.84], [0.12, 11.42, 11.45], [4.64, 7.61, 11.61], [3.52, 13.79, 12.16], [1.73, 11.89, 12.71], [4.12, 9.01, 12.79], [1.16, 14.71, 13.28], [2.28, 13.3, 13.83], [2.5, 9.5, 14.05], [3.62, 10.91, 14.6], [0.66, 12.81, 15.1], [3.04, 8.09, 15.17], [1.23, 9.99, 15.67], [0.11, 11.4, 16.22], [4.67, 7.6, 16.44], [3.54, 13.79, 16.99], [1.73, 11.89, 17.48], [4.12, 9.01, 17.56], [1.16, 14.71, 18.06], [2.28, 13.3, 18.61], [2.5, 9.5, 18.83], [3.62, 10.91, 19.37], [0.66, 12.81, 19.87], [3.04, 8.09, 19.95], [1.28, 10.06, 20.45], [0.06, 11.42, 21.0], [4.64, 7.51, 21.12], [3.53, 13.67, 21.75], [1.46, 11.89, 22.57], [4.17, 9.05, 22.14], [1.23, 14.67, 23.05], [2.29, 13.24, 23.62], [2.39, 9.28, 23.16], [3.39, 10.57, 24.1], [1.2, 13.09, 25.35], [2.93, 7.71, 24.04], [2.19, 9.28, 26.26], [0.28, 9.91, 25.26], [2.12, 11.61, 39.19], [4.51, 11.61, 39.18], [3.32, 12.88, 37.15], [3.31, 10.34, 36.62], [4.51, 14.14, 34.99], [4.51, 11.61, 34.36], [3.31, 12.89, 32.36], [3.33, 10.35, 32.36], [2.13, 11.65, 30.36], [4.5, 11.68, 29.73], [3.4, 12.9, 27.93], [1.02, 12.86, 27.11], [2.12, 1.47, 39.19], [4.51, 1.48, 39.18], [3.32, 2.74, 37.15], [3.31, 0.21, 36.62], [4.51, 4.01, 34.99], [4.51, 1.48, 34.36], [3.31, 2.72, 32.37], [3.31, 0.2, 32.34], [2.11, 1.46, 30.33], [4.5, 1.44, 29.69], [3.38, 2.85, 28.18], [1.03, 2.72, 27.47], [4.51, 14.14, 39.19], [2.12, 14.14, 39.18], [0.93, 0.21, 37.15], [0.93, 12.88, 36.62], [2.12, 1.48, 34.99], [2.12, 14.14, 34.36], [0.93, 0.21, 32.35], [0.93, 12.89, 32.35], [4.51, 14.16, 30.32], [2.12, 14.14, 29.51], [0.74, 15.33, 27.99], [3.09, 0.53, 26.99], [2.12, 6.54, 39.19], [4.51, 6.54, 39.18], [3.32, 7.81, 37.15], [3.31, 5.28, 36.62], [4.51, 9.08, 34.99], [4.51, 6.54, 34.36], [3.32, 7.82, 32.38], [3.31, 5.27, 32.39], [2.12, 6.56, 30.38], [4.51, 6.52, 30.05], [3.68, 7.81, 28.28], [1.38, 7.9, 27.25], [4.51, 4.01, 39.19], [2.12, 4.01, 39.18], [0.93, 5.28, 37.15], [0.93, 2.74, 36.62], [2.12, 6.54, 34.99], [2.12, 4.01, 34.36], [0.92, 5.28, 32.39], [0.92, 2.73, 32.36], [4.48, 3.97, 30.39], [2.08, 4.0, 29.77], [0.75, 5.27, 28.32], [3.08, 5.46, 27.48], [4.51, 9.07, 39.19], [2.12, 9.08, 39.18], [0.93, 10.34, 37.15], [0.93, 7.81, 36.62], [2.12, 11.61, 34.99], [2.12, 9.08, 34.36], [0.94, 10.37, 32.38], [0.94, 7.82, 32.39], [4.57, 9.1, 30.39], [2.19, 9.09, 29.67], [0.99, 10.47, 28.26], [3.37, 10.24, 27.52]], "largest_force_eV_per_A": 0.071}, "notes_on_the_results": {"warnings": ["TeO₂'s bare levels, and so the dipole, are those of its partly filled plane, and may be far from a real surface's. So may the line-up, where the crystals hardly bond.", "The joined cell has rearranged, moving an atom of O in TeO₂ by 2.4 Å, and another search could end elsewhere.", "The crystals have begun to react or mix, and the values include that. These atoms have lost at least half of their shortest bonds to their own crystal, and are bonded to the other: 4 O of TeO₂ (from Te to Ti) and 1 Te of TeO₂ (from O to Ti)."]}, "run_times": ["structure search with the learned potential PET-MAD and D3 (168 atoms): 462 s on 16 vCPUs (Intel Xeon).", "r²SCAN+rVV10 potentials and edges of a bulk crystal in our DFT code (12 atoms): 5 s on 16 vCPUs (AMD EPYC).", "HSE06 band edges of a bulk crystal in our DFT code (12 atoms): 10 s on 16 vCPUs (AMD EPYC).", "r²SCAN+rVV10 relaxation of a slab in our DFT code, 5 runs (72 to 168 atoms): 100 to 1,685 s each on 16 vCPUs (AMD EPYC, Intel Xeon).", "r²SCAN+rVV10 single point of a slab in our DFT code, 5 runs (72 to 168 atoms): 55 to 379 s each on 16 vCPUs (AMD EPYC, Intel Xeon)."]}